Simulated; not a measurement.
{"title": "A radical breaks one of a surface atom's bonds (the etchant: I; the surface: Si(110), with one H on each top Si atom; the site: 1; the bond: to *Si (a back bond); the atom's end groups: I₃; the atom's bonds to the solid: 1; the atom that the radical attacks: the reacting one; the earlier steps: 2 × HI)", "sort": "a radical breaks one of a surface atom's bonds", "series": [{"series": "A radical breaks one of a surface atom's bonds (the etchant: I; the atom's end groups: I₃; the atom's bonds to the solid: 1; the atom that the radical attacks: the reacting one; the earlier steps: 2 × HI; the kind of bond: one to the solid)", "what_changes": "the surface and its site", "here": "Si(110), with one H on each top Si atom; site 1; (*Si)SiI₃; bond to *Si (a back bond)"}, {"series": "A radical breaks one of a surface atom's bonds (the etchant: I; the surface: Si(110), with one H on each top Si atom; the site: 1; the atom's end groups at first: I; the atom that the radical attacks: the reacting one; the kind of bond: one to the solid; the earlier steps' gas: HI)", "what_changes": "the number of earlier steps on that atom, and where an atom has unlike bonds the one that breaks", "here": "2, (*Si)SiI₃, bond to *Si (a back bond)"}, {"series": "A radical breaks one of a surface atom's bonds (the etchant: X; the surface: Si(110), with one H on each top Si atom; the site: 1; the bond: to *Si (a back bond); the atom's end groups: X₃; the atom's bonds to the solid: 1; the atom that the radical attacks: the reacting one; the earlier steps: 2 × HX)", "what_changes": "the halogen X", "here": "I"}], "method": "The structures were to be converged with r²SCAN+rVV10 on a slab, in VASP 6.6.1, after any search for them with a learned potential.", "no_result": "The step wasn't searched, since the product of the earlier step (*Si)(*SiH)SiI₂ + HI(g) → (*Si)SiI₃ + *SiH₂ rearranged as it relaxed. ", "run_times": ["r²SCAN+rVV10 relaxation in VASP, with the learned potential PET-MAD choosing the steps (84 atoms): 500 s on 16 vCPUs (AMD EPYC).", "r²SCAN+rVV10 single point in VASP, after a rough start in RPBE, 7 runs (84 to 88 atoms): 209 to 348 s each on 32 vCPUs (AMD EPYC, Intel Xeon).", "search for the lowest product with the learned potential PET-MAD and D3(BJ), 3 runs (86 to 88 atoms): 161 to 508 s each on 16 vCPUs (AMD EPYC).", "r²SCAN+rVV10 relaxation in VASP, with the learned potential PET-MAD choosing the steps, 6 runs (84 to 88 atoms): 265 to 1,036 s each on 32 vCPUs (AMD EPYC, Intel Xeon).", "r²SCAN+rVV10 relaxation of a molecule in VASP, with the learned potential PET-MAD choosing the steps (2 atoms): 52 s on 8 vCPUs (AMD EPYC).", "r²SCAN+rVV10 single point of a molecule in VASP, after a rough start in RPBE (2 atoms): 125 s on 8 vCPUs (AMD EPYC)."]}